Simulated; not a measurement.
{"material": "a (110) superlattice of perovskite SrTiO₃ and SrHfO₃, with 3 and 1 planes of cations in turn, stress-free", "wanted": "its energy against competing phases", "series": ["a (110) superlattice of perovskite SrTiO₃ and another oxide, with 3 and 1 planes of cations in turn, stress-free: that oxide changes", "a (110) superlattice of perovskite SrTiO₃ and SrHfO₃, stress-free: the number of planes of each changes", "a (hkl) superlattice of perovskite SrTiO₃ and SrHfO₃, with 3 and 1 planes of cations in turn, stress-free: the layers' plane changes"], "method": "Plane-wave PAW DFT in VASP 6.6.1 (a patched build, r10), at 0 K and without spin, in a neutral periodic cell, Sr₁₆Ti₁₂Hf₄O₄₈. It has a cutoff of 600 eV, mostly the GW potentials, a correction for Pulay stress, and 4 k-points, moved a quarter of a step off Γ. The learned potential PET-MAD searched for distortions from 34 shaken starts, and PBEsol relaxed its lowest 3 minima and went on from the lowest. Each functional relaxed the atoms and the lattice itself, and went on downhill wherever a vibration at Γ was unstable, alone or with a strain, whose stiffness was taken from the learned potential. So only distortions with this cell's period were tried. Each other phase has its own search and relaxations, in a cell and on a k-mesh of its own. HSE06's energies are for the r²SCAN+rVV10 structures, as PBEsol's on a fine k-mesh plus the hybrid's change from it on a coarse one.", "definitions": "A formula unit is that of the undoped host, SrTiO₃, with its share of any added or missing atoms. Energies have no zero-point or thermal part, and no surfaces. A cell's framework is the bonds of the cations on Ti's sites, up to 1.3 times each one's mean length. The cell counts as its phase while it keeps most of the ideal framework's bonds, gains few others, and keeps roughly its shape, so it may be tilted, distorted, or rebuilt around a dopant. Coordinations are Hoppe's effective ones. Other compounds of these elements, which weren't tried, may lie lower.", "known_errors": ["These energies have no check against measurements for such oxides.", "No superlattice has a check against measurements.", "In four cases, finer k-meshes moved these energies by up to 1.5 meV per formula unit (6% of that difference), and HSE06's by up to 4 meV (1% of that one).", "The learned potential slightly favours polar forms. Of the first 135 cells that were searched again from another seed, two ended lower, by 1 and 4 meV per formula unit. "], "a_formula_unit_could_split_into": {"perovskite SrTiO₃": 0.75, "perovskite SrHfO₃": 0.25}, "its energy over the compounds into which it could split, in meV per formula unit": {"r²SCAN+rVV10": 66.9, "PBEsol": 64.5, "LDA": 74.2, "HSE06": 64.3, "methods_agree_on_the_sign": "yes"}, "each_phase_in_r²SCAN+rVV10": {"perovskite": {"space_group": "P2_1", "a_b_c_A": [3.922, 3.96, 3.971], "volume_per_formula_unit_A3": 61.66, "mean_bond_A_and_coordination": {"Sr": [2.732, 10.6], "Ti": [1.949, 5.7], "Hf": [2.048, 6.0]}, "framework's_bonds": {"ideal": 96, "lost": 0, "new": 0}, "largest_shift_from_an_ideal_site_A": 0.4, "HSE06_gap_eV": 3.86}, "perovskite SrTiO₃": {"space_group": "Cc", "a_b_c_A": [3.899, 3.899, 3.894], "volume_per_formula_unit_A3": 59.2, "mean_bond_A_and_coordination": {"Sr": [2.743, 11.7], "Ti": [1.949, 5.9]}, "framework's_bonds": {"ideal": 24, "lost": 0, "new": 0}, "largest_shift_from_an_ideal_site_A": 0.13, "HSE06_gap_eV": 3.49}, "perovskite SrHfO₃": {"space_group": "Pnma", "a_b_c_A": [4.078, 4.078, 4.071], "volume_per_formula_unit_A3": 67.69, "mean_bond_A_and_coordination": {"Sr": [2.687, 8.2], "Hf": [2.078, 6.0]}, "framework's_bonds": {"ideal": 24, "lost": 0, "new": 0}, "largest_shift_from_an_ideal_site_A": 0.41, "HSE06_gap_eV": 5.86}}, "run_times": ["a search with the learned potential PET-MAD, 3 runs (20 to 80 atoms): 61 to 1,107 s each on 16 vCPUs (AMD EPYC).", "PBEsol relaxation in VASP, 12 runs (80 atoms): 809 to 2,116 s each on 32 vCPUs (AMD EPYC, Intel Xeon).", "PBEsol forces on displaced atoms in VASP, 16 runs (80 atoms): 2,308 to 4,174 s each on 32 vCPUs (AMD EPYC, Intel Xeon).", "r²SCAN+rVV10 relaxation in VASP, 2 runs (80 atoms): 1,993 to 2,683 s each on 32 vCPUs (AMD EPYC).", "PBEsol permittivity and Born charges by perturbation theory in VASP, 2 runs (80 atoms): 11,131 to 12,999 s each on 32 vCPUs (AMD EPYC).", "r²SCAN+rVV10 forces on displaced atoms in VASP, 18 runs (80 atoms): 1,306 to 2,480 s each on 32 vCPUs (AMD EPYC, Intel Xeon).", "r²SCAN+rVV10 relaxation under constant forces in VASP, 2 runs (80 atoms): 2,159 to 4,765 s each on 32 vCPUs (AMD EPYC, Intel Xeon).", "r²SCAN+rVV10 levels on a fine mesh in VASP (80 atoms): 2,491 s on 32 vCPUs (Intel Xeon).", "PBEsol relaxation under constant forces in VASP, 2 runs (80 atoms): 1,334 to 1,398 s each on 32 vCPUs (AMD EPYC, Intel Xeon).", "PBEsol levels on a fine mesh in VASP, 2 runs (80 atoms): 1,332 to 1,363 s each on 32 vCPUs (AMD EPYC, Intel Xeon).", "LDA relaxation in VASP, 2 runs (80 atoms): 736 to 1,431 s each on 32 vCPUs (AMD EPYC).", "LDA forces on displaced atoms in VASP, 5 runs (80 atoms): 846 to 5,514 s each on 32 vCPUs (AMD EPYC).", "LDA permittivity and Born charges by perturbation theory in VASP (80 atoms): 8,678 s on 32 vCPUs (AMD EPYC).", "LDA relaxation under constant forces in VASP (80 atoms): 1,135 s on 32 vCPUs (Intel Xeon).", "LDA levels on a fine mesh in VASP (80 atoms): 1,343 s on 32 vCPUs (Intel Xeon).", "HSE06 single point in VASP, 3 runs (20 to 80 atoms): 371 to 3,404 s each on 32 vCPUs (AMD EPYC, Intel Xeon).", "dielectric-dependent hybrid single point in VASP (80 atoms): 2,922 s on 32 vCPUs (AMD EPYC).", "PBEsol relaxation in VASP, 4 runs (20 atoms): 121 to 316 s each on 16 vCPUs (AMD EPYC, Intel Xeon).", "PBEsol forces on displaced atoms in VASP, 4 runs (20 atoms): 451 to 1,289 s each on 16 vCPUs (AMD EPYC, Intel Xeon).", "r²SCAN+rVV10 relaxation in VASP, 3 runs (20 atoms): 293 to 1,237 s each on 16 vCPUs (AMD EPYC).", "PBEsol permittivity and Born charges by perturbation theory in VASP, 2 runs (20 atoms): 544 to 1,308 s each on 16 vCPUs (AMD EPYC).", "r²SCAN+rVV10 forces on displaced atoms in VASP, 5 runs (20 atoms): 593 to 840 s each on 16 vCPUs (AMD EPYC).", "LDA relaxation in VASP, 2 runs (20 atoms): 301 to 856 s each on 16 vCPUs (AMD EPYC).", "LDA forces on displaced atoms in VASP, 5 runs (20 atoms): 120 to 584 s each on 16 vCPUs (AMD EPYC).", "PBEsol levels on a fine mesh in VASP, 2 runs (20 atoms): 176 to 229 s each on 16 vCPUs (AMD EPYC)."]}